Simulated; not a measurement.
{"material": "Pm-3m NdZn(110) on R-3m BaSiF₆(11-20)", "family": "metals on semiconductors and insulators", "design": {"substrate": "BaSiF6", "film": "NdZn", "fit": 1}, "method": "One abrupt interface between two stoichiometric slabs in vacuum, at 0 K, with the film strained to the substrate. Indices are on the axes of each space group's standard setting. Each crystal was relaxed beforehand in r²SCAN+rVV10 in VASP. The learned potential PET-MAD ranked its faces and endings, and with D3 chose the arrangement, and but for magnetic metals and some other magnets set the film's thinning and inner displacements and each slab's far face, which DFT holds as they are. r²SCAN+rVV10 in our DFT code (PAW, 480 eV, dipole correction) relaxed up to 6 Å on each side of the interface, and the same atoms of each slab alone, for up to three pairs of endings. The values are those of the pair with the highest work of separation less the cost of its two cuts, which is the potential's less what the bare slabs gain in DFT. Band edges are those of the unstrained bulk crystals in HSE06, plus any spin–orbit shift from r²SCAN in VASP, lined up by the atoms' potentials in each slab's middle, and followed to the interface along any field there.", "check_against_measurements": {"summary": "The barriers were compared with published measurements on 249 pairs, whatever face was measured and with a pair's two barriers related by its measured gap, and were 0.45 eV off for electrons and 0.53 for holes (root mean square), with the largest misses on wide gaps. Their differences between two substrates under one metal beat predicting none, though for electrons only narrowly without the gaps of over 5 eV, but those between two metals on one substrate didn't: they were 0.44 eV off against 0.38, though 70% of those measured at 0.2 eV or more had the right sign. The works were compared with those of 62 pairs, mostly from liquid drops on ceramics or glass and then raised by 28% (the median by which the solid metals' calculated surface energies exceed their liquids' measured surface tensions), and were 0.76 J/m² too high on average, most of all on nitrides, SiC and diamond, and their differences were worse than predicting none (1.04 against 0.54 J/m²). The dipole is unchecked. Where two metals' barriers were calculated to differ by 0.65 eV or more, the measured difference was typically a third of that, so a ranking of metals is the calculation's, and may not hold in real contacts. The 25 electron barriers that were calculated at 0.6 eV or less, with 1.5 eV or more for holes, were 0.5 eV too low on average. About a fifth of the library was added after this comparison: most of its magnets, ordered alloys and semimetals, every crystal of over 24 atoms, and those with Pr, Nd or a noble gas. Eleven electron barriers with those metals, seven of them Cr's, were then 0.77 eV off, or 0.43 without Cr on BN, which was 2.2 eV too low. Three more were stopped unfinished.", "properties": {"electron barrier": {"bar": "missed, with an error in a change of substrate of 0.63 eV, against a bar of 0.40 and 1.31 for predicting no change", "least_change_taken_as_resolved": "0.65 eV"}, "hole barrier": {"bar": "missed, with an error in a change of substrate of 0.80 eV, against a bar of 0.40 and 1.71 for predicting no change", "least_change_taken_as_resolved": "0.8 eV"}}, "failed": {"a barrier's change between two metals on one substrate": "an error of 0.44 eV, against a bar of 0.40 and 0.38 for predicting no change", "work of separation": "an error in a change of 1.04 J/m², against a bar of 0.45 and 0.54 for predicting no change"}}, "known_limit": "Against measurements of liquid metals on crystals with a gap, this method's works of separation did worse than predicting no change. They are those of ideal, clean faces, and can be many times the measured ones, above all on diamond, SiC and nitrides.", "warnings": ["The 4f electrons of Nd are held in the core, as for a trivalent atom, by pslibrary's PAW files with an added f projector that was set by agreement with VASP.", "Nothing tests how far the two crystals would react in time, or whether this interface could be grown. Other faces, endings or oxygen contents can give very different values."], "substrate": {"formula": "BaSiF6", "space_group": "R-3m", "lattice_lengths_A": [7.131, 7.131, 6.939], "face": "(11-20)", "cells_in_the_ending": 1, "outer_planes_before_relaxing": "F₂, BaSiF₂ at 1.2 Å, F₂ at 2.4 Å", "on_the_relaxed_bare_face": "each element's outermost atom lies at a depth of 0.0 Å for F, 1.1 Å for Si and 1.3 Å for Ba", "hse06_gap_eV": 10.32, "r2scan_rvv10_gap_without_spin_orbit_coupling_eV": 8.84, "spin_orbit_coupling_included": true, "bare_ionisation_energy_eV": 10.48, "bare_electron_affinity_eV": 0.16}, "film": {"formula": "NdZn", "space_group": "Pm-3m", "lattice_lengths_A": [3.652, 3.652, 3.652], "face": "(110)", "cells_in_the_ending": 1, "outer_planes_before_relaxing": "NdZn, NdZn at 2.6 Å", "on_the_relaxed_bare_face": "each element's outermost atom lies at a depth of 0.0 Å for Nd and 0.1 Å for Zn", "note": "The lattice lengths are the unstrained crystal's, and the bare levels the strained film's.", "bare_work_function_eV": 3.39}, "fit": "6 cells of NdZn(110) on 4 of BaSiF₆(11-20), with [1-10] along [1-10-4], in 114.3 Å² and 252 atoms; the film is strained by +3.0% and −2.0% in the plane and −0.9% along its normal", "values": {"electron_barrier_eV": 2.5, "hole_barrier_eV": 7.82, "work_of_separation_J_per_m2": 0.49, "shortest_distance_across_A": 2.56, "interface_dipole_eV": 0.72}, "standard_errors": {}, "definitions": {"electron_barrier_eV": "The substrate's conduction edge less the Fermi level.", "hole_barrier_eV": "The Fermi level less the substrate's valence edge.", "work_of_separation_J_per_m2": "The energy to part the interface into two relaxed slabs, with the film still strained.", "shortest_distance_across_A": "The shortest distance between an atom of the substrate and one of the film.", "interface_dipole_eV": "How far joining raises the film's levels against the substrate's, from where a common vacuum level puts them."}, "search": ["the learned potential PET-MAD, with D3's dispersion, relaxed 32 placings, and has a work of separation of 0.89 J/m² for this one", "BaSiF₆ ends, before relaxing and in one cell of its face, in F₂, BaSiF₂ at 1.2 Å, F₂ at 2.4 Å", "NdZn ends, before relaxing and in one cell of its face, in NdZn, NdZn at 2.6 Å", "the potential has no spin, and was given La in place of Nd"], "other_endings": [], "bonding": "shortest distance across 2.56 Å (Nd–F, the film's atom first); contacts within 1.17 times their covalent radii and 0.7 Å of both atoms' shortest: Nd–F 7.0 per nm² at 2.56–2.90 Å, Zn–Ba 0.9 per nm² at 3.93 Å", "structure": {"cell_A": [[8.121, 6.049, 0.0], [-10.769, 6.049, 0.0], [0.0, 0.0, 48.0]], "symbols": "F F Ba Si F F F F F F Ba Si F F F F F F Ba Si F F F F F F Ba Si F F F F F F Ba Si F F F F F F Ba Si F F F F F F Ba Si F F F F F F Ba Si F F F F F F Ba Si F F F F F F Ba Si F F F F F F Ba Si F F F F F F Ba Si F F F F F F Ba Si F F F F F F Ba Si F F F F F F Ba Si F F F F F F Ba Si F F F F F F Ba Si F F F F F F Ba Si F F F F F F Ba Si F F F F F F Ba Si F F F F F F Ba Si F F F F F F Ba Si F F F F F F Ba Si F F F F F F Ba Si F F F F Nd Zn Nd Zn Nd Zn Nd Zn Nd Zn Nd Zn Nd Zn Nd Zn Nd Zn Nd Zn Nd Zn Nd Zn Nd Zn Nd Zn Nd Zn Nd Zn Nd Zn Nd Zn Nd Zn Nd Zn Nd Zn Nd Zn Nd Zn Nd Zn Nd Zn Nd Zn Nd Zn Nd Zn Nd Zn Nd Zn", "substrate_atoms": 192, "positions_from_the_learned_potential_A": [[-2.64, 6.67, 7.22], [4.71, 5.42, 7.22], [-1.98, 9.07, 8.5], [5.76, 6.05, 8.35], [-4.22, 10.57, 8.38], [-4.47, 7.57, 8.38], [4.72, 5.48, 9.59], [-2.63, 6.62, 9.59], [-3.26, 9.61, 10.85], [-5.43, 8.54, 10.85], [-2.65, 12.1, 11.99], [-4.35, 9.07, 12.04], [-3.64, 7.54, 12.03], [5.72, 4.56, 12.03], [-5.43, 8.54, 13.22], [-3.26, 9.61, 13.22], [-2.6, 6.58, 14.41], [4.67, 5.51, 14.41], [-1.99, 9.07, 15.6], [5.76, 6.05, 15.6], [-4.3, 10.56, 15.6], [-4.39, 7.59, 15.6], [4.67, 5.51, 16.79], [-2.6, 6.58, 16.79], [-3.26, 9.61, 17.98], [-5.43, 8.54, 17.98], [-2.65, 12.1, 19.16], [-4.35, 9.07, 19.16], [-3.64, 7.53, 19.16], [5.72, 4.57, 19.16], [-5.43, 8.54, 20.35], [-3.26, 9.61, 20.35], [-2.6, 6.58, 21.54], [4.67, 5.51, 21.54], [-1.98, 9.09, 22.59], [5.77, 6.04, 22.71], [-4.28, 10.56, 22.75], [-4.41, 7.59, 22.74], [4.69, 5.47, 23.94], [-2.63, 6.65, 23.92], [-3.22, 9.62, 25.37], [-5.38, 8.59, 25.23], [-6.02, 6.06, 26.16], [-4.36, 9.07, 26.46], [-3.63, 7.53, 26.52], [5.73, 4.61, 26.55], [-5.48, 8.56, 27.59], [-3.33, 9.57, 27.76], [-7.36, 6.67, 7.22], [-0.02, 5.42, 7.22], [-6.71, 9.07, 8.5], [1.04, 6.05, 8.35], [1.83, 4.52, 8.38], [1.57, 1.52, 8.38], [-0.01, 5.48, 9.59], [-7.35, 6.62, 9.59], [2.78, 3.56, 10.85], [0.62, 2.49, 10.85], [3.4, 6.05, 11.99], [1.7, 3.02, 12.04], [-8.37, 7.54, 12.03], [1.0, 4.56, 12.03], [0.61, 2.49, 13.22], [2.79, 3.56, 13.22], [-7.32, 6.58, 14.41], [-0.05, 5.51, 14.41], [-6.71, 9.07, 15.6], [1.04, 6.05, 15.6], [1.74, 4.51, 15.6], [1.66, 1.54, 15.6], [-0.05, 5.51, 16.79], [-7.32, 6.58, 16.79], [2.79, 3.56, 17.98], [0.61, 2.49, 17.98], [3.4, 6.05, 19.16], [1.7, 3.02, 19.16], [-8.36, 7.53, 19.16], [0.99, 4.57, 19.16], [0.61, 2.49, 20.35], [2.79, 3.56, 20.35], [-7.32, 6.58, 21.54], [-0.05, 5.51, 21.54], [-6.71, 9.07, 22.58], [1.05, 6.03, 22.7], [1.76, 4.51, 22.73], [1.64, 1.54, 22.76], [-0.02, 5.45, 23.91], [-7.34, 6.63, 23.94], [2.75, 3.52, 25.22], [0.59, 2.49, 25.37], [-10.75, 6.06, 26.26], [1.73, 3.06, 26.46], [-8.35, 7.52, 26.57], [1.0, 4.6, 26.51], [0.7, 2.57, 27.76], [2.85, 3.58, 27.59], [2.08, 6.67, 7.22], [-9.46, 5.42, 7.22], [-5.38, 3.02, 8.5], [-8.41, 6.05, 8.35], [-7.62, 4.52, 8.38], [0.25, 7.57, 8.38], [-9.45, 5.48, 9.59], [2.09, 6.62, 9.59], [1.46, 9.61, 10.85], [-0.71, 8.54, 10.85], [-6.05, 6.05, 11.99], [0.38, 9.07, 12.04], [1.08, 7.54, 12.03], [-0.33, 10.61, 12.03], [-0.71, 8.54, 13.22], [1.46, 9.61, 13.22], [2.12, 6.58, 14.41], [-9.49, 5.51, 14.41], [2.74, 9.07, 15.6], [-8.41, 6.05, 15.6], [-7.7, 4.51, 15.6], [0.33, 7.59, 15.6], [-9.49, 5.51, 16.79], [2.12, 6.58, 16.79], [1.46, 9.61, 17.98], [-0.71, 8.54, 17.98], [-6.05, 6.05, 19.16], [0.38, 9.07, 19.16], [1.08, 7.53, 19.16], [-0.33, 10.62, 19.16], [-0.71, 8.54, 20.35], [1.46, 9.61, 20.35], [2.12, 6.58, 21.54], [-9.49, 5.51, 21.54], [-5.38, 3.02, 22.6], [-8.41, 6.06, 22.71], [-7.69, 4.54, 22.78], [0.32, 7.56, 22.77], [-9.49, 5.53, 23.94], [2.11, 6.57, 23.93], [1.46, 9.64, 25.21], [-0.68, 8.56, 25.13], [-1.31, 6.06, 26.04], [0.35, 9.08, 26.34], [1.11, 7.57, 26.4], [-0.38, 10.62, 26.37], [-0.76, 8.51, 27.5], [1.39, 9.68, 27.58], [6.81, 6.67, 7.22], [-4.74, 5.42, 7.22], [-0.66, 3.02, 8.5], [-3.68, 6.05, 8.35], [-2.9, 4.52, 8.38], [4.97, 7.57, 8.38], [-4.73, 5.48, 9.59], [6.81, 6.62, 9.59], [-1.94, 3.56, 10.85], [-4.11, 2.49, 10.85], [-1.32, 6.05, 11.99], [-3.02, 3.02, 12.04], [-2.32, 1.49, 12.03], [-3.72, 4.56, 12.03], [-4.11, 2.49, 13.22], [-1.94, 3.56, 13.22], [6.85, 6.58, 14.41], [-4.77, 5.51, 14.41], [-0.66, 3.02, 15.6], [-3.69, 6.05, 15.6], [-2.98, 4.51, 15.6], [5.05, 7.59, 15.6], [-4.77, 5.51, 16.79], [6.85, 6.58, 16.79], [-1.94, 3.56, 17.98], [-4.11, 2.49, 17.98], [-1.32, 6.05, 19.16], [-3.02, 3.02, 19.16], [-2.32, 1.48, 19.16], [-3.73, 4.57, 19.16], [-4.11, 2.49, 20.35], [-1.94, 3.56, 20.35], [6.85, 6.58, 21.54], [-4.77, 5.51, 21.54], [-0.67, 3.01, 22.59], [-3.69, 6.07, 22.69], [-2.97, 4.54, 22.78], [5.04, 7.56, 22.78], [-4.77, 5.52, 23.93], [6.84, 6.57, 23.94], [-1.94, 3.57, 25.13], [-4.09, 2.48, 25.2], [3.4, 6.06, 26.15], [-2.98, 3.03, 26.34], [-2.25, 1.5, 26.37], [-3.73, 4.55, 26.4], [-4.02, 2.44, 27.58], [-1.85, 3.61, 27.49], [3.85, 7.55, 40.78], [-3.35, 4.53, 40.41], [-2.23, 3.0, 37.91], [2.74, 9.06, 38.28], [3.85, 7.54, 35.35], [-3.36, 4.52, 35.35], [-2.19, 3.04, 32.73], [2.75, 9.02, 32.61], [4.02, 7.75, 30.02], [-3.51, 4.98, 30.36], [-0.21, 4.53, 40.78], [0.71, 7.55, 40.41], [1.83, 6.03, 37.91], [-1.32, 6.04, 38.28], [-0.21, 4.52, 35.35], [0.7, 7.54, 35.35], [1.73, 5.94, 32.92], [-1.35, 6.06, 32.19], [-0.49, 4.26, 29.7], [0.88, 7.11, 30.37], [-6.51, 4.53, 40.78], [-5.59, 7.55, 40.41], [-4.47, 6.03, 37.91], [-7.62, 6.04, 38.28], [-6.51, 4.52, 35.35], [-5.59, 7.54, 35.35], [-4.42, 6.09, 32.92], [-7.66, 6.1, 32.39], [-6.66, 4.34, 30.03], [-5.38, 7.17, 30.33], [-2.44, 7.55, 40.78], [-1.53, 10.58, 40.41], [-0.41, 9.05, 37.91], [-3.56, 9.06, 38.28], [-2.45, 7.54, 35.35], [-1.53, 10.57, 35.35], [-0.42, 9.05, 32.73], [-3.55, 9.06, 32.28], [-2.15, 7.84, 29.69], [-1.66, 11.0, 30.32], [-8.74, 7.55, 40.78], [2.94, 4.53, 40.41], [-6.71, 9.05, 37.91], [0.92, 3.01, 38.28], [-8.74, 7.54, 35.35], [2.94, 4.52, 35.35], [-6.69, 9.07, 32.75], [0.93, 2.94, 32.29], [2.28, 1.71, 29.78], [2.76, 4.92, 30.34], [-4.68, 10.58, 40.78], [-1.12, 1.5, 40.41], [-2.65, 12.08, 37.91], [4.98, 6.04, 38.28], [-4.68, 10.57, 35.35], [-1.12, 1.49, 35.35], [-2.67, 12.06, 32.89], [4.96, 6.01, 32.39], [-4.92, 10.38, 29.79], [-0.96, 1.1, 30.32]], "relaxed_positions_A": [[-2.64, 6.67, 7.22], [4.71, 5.42, 7.22], [-1.98, 9.07, 8.5], [5.76, 6.05, 8.35], [-4.22, 10.57, 8.38], [-4.47, 7.57, 8.38], [4.72, 5.48, 9.59], [-2.63, 6.62, 9.59], [-3.26, 9.61, 10.85], [-5.43, 8.54, 10.85], [-2.65, 12.1, 11.99], [-4.35, 9.07, 12.04], [-3.64, 7.54, 12.03], [5.72, 4.56, 12.03], [-5.43, 8.54, 13.22], [-3.26, 9.61, 13.22], [-2.6, 6.58, 14.41], [4.67, 5.51, 14.41], [-1.99, 9.07, 15.6], [5.76, 6.05, 15.6], [-4.3, 10.56, 15.6], [-4.39, 7.59, 15.6], [4.67, 5.51, 16.79], [-2.6, 6.58, 16.79], [-3.26, 9.61, 17.98], [-5.43, 8.54, 17.98], [-2.65, 12.1, 19.16], [-4.35, 9.07, 19.16], [-3.64, 7.53, 19.16], [5.72, 4.57, 19.16], [-5.43, 8.54, 20.35], [-3.26, 9.61, 20.35], [-2.6, 6.58, 21.54], [4.67, 5.51, 21.54], [-1.99, 9.1, 22.73], [5.76, 6.05, 22.73], [-4.3, 10.55, 22.75], [-4.4, 7.59, 22.7], [4.67, 5.5, 23.92], [-2.61, 6.61, 23.9], [-3.16, 9.65, 25.31], [-5.31, 8.57, 25.04], [-6.02, 6.06, 26.31], [-4.37, 9.08, 26.34], [-3.61, 7.55, 26.38], [5.72, 4.59, 26.33], [-5.54, 8.53, 27.37], [-3.44, 9.58, 27.71], [-7.36, 6.67, 7.22], [-0.02, 5.42, 7.22], [-6.71, 9.07, 8.5], [1.04, 6.05, 8.35], [1.83, 4.52, 8.38], [1.57, 1.52, 8.38], [-0.01, 5.48, 9.59], [-7.35, 6.62, 9.59], [2.78, 3.56, 10.85], [0.62, 2.49, 10.85], [3.4, 6.05, 11.99], [1.7, 3.02, 12.04], [-8.37, 7.54, 12.03], [1.0, 4.56, 12.03], [0.61, 2.49, 13.22], [2.79, 3.56, 13.22], [-7.32, 6.58, 14.41], [-0.05, 5.51, 14.41], [-6.71, 9.07, 15.6], [1.04, 6.05, 15.6], [1.74, 4.51, 15.6], [1.66, 1.54, 15.6], [-0.05, 5.51, 16.79], [-7.32, 6.58, 16.79], [2.79, 3.56, 17.98], [0.61, 2.49, 17.98], [3.4, 6.05, 19.16], [1.7, 3.02, 19.16], [-8.36, 7.53, 19.16], [0.99, 4.57, 19.16], [0.61, 2.49, 20.35], [2.79, 3.56, 20.35], [-7.32, 6.58, 21.54], [-0.05, 5.51, 21.54], [-6.71, 9.07, 22.71], [1.04, 6.04, 22.72], [1.75, 4.51, 22.7], [1.66, 1.55, 22.72], [-0.03, 5.48, 23.91], [-7.31, 6.59, 23.91], [2.65, 3.53, 25.03], [0.52, 2.45, 25.31], [-10.77, 6.05, 26.47], [1.72, 3.02, 26.34], [-8.36, 7.51, 26.32], [0.96, 4.55, 26.38], [0.79, 2.52, 27.71], [2.9, 3.57, 27.38], [2.08, 6.67, 7.22], [-9.46, 5.42, 7.22], [-5.38, 3.02, 8.5], [-8.41, 6.05, 8.35], [-7.62, 4.52, 8.38], [0.25, 7.57, 8.38], [-9.45, 5.48, 9.59], [2.09, 6.62, 9.59], [1.46, 9.61, 10.85], [-0.71, 8.54, 10.85], [-6.05, 6.05, 11.99], [0.38, 9.07, 12.04], [1.08, 7.54, 12.03], [-0.33, 10.61, 12.03], [-0.71, 8.54, 13.22], [1.46, 9.61, 13.22], [2.12, 6.58, 14.41], [-9.49, 5.51, 14.41], [2.74, 9.07, 15.6], [-8.41, 6.05, 15.6], [-7.7, 4.51, 15.6], [0.33, 7.59, 15.6], [-9.49, 5.51, 16.79], [2.12, 6.58, 16.79], [1.46, 9.61, 17.98], [-0.71, 8.54, 17.98], [-6.05, 6.05, 19.16], [0.38, 9.07, 19.16], [1.08, 7.53, 19.16], [-0.33, 10.62, 19.16], [-0.71, 8.54, 20.35], [1.46, 9.61, 20.35], [2.12, 6.58, 21.54], [-9.49, 5.51, 21.54], [-5.39, 3.02, 22.75], [-8.41, 6.05, 22.73], [-7.7, 4.51, 22.75], [0.33, 7.58, 22.73], [-9.5, 5.52, 23.91], [2.1, 6.58, 23.92], [1.48, 9.63, 25.18], [-0.65, 8.52, 25.03], [-1.32, 6.05, 26.18], [0.32, 9.08, 26.3], [1.07, 7.56, 26.35], [-0.38, 10.61, 26.26], [-0.85, 8.52, 27.38], [1.33, 9.67, 27.54], [6.81, 6.67, 7.22], [-4.74, 5.42, 7.22], [-0.66, 3.02, 8.5], [-3.68, 6.05, 8.35], [-2.9, 4.52, 8.38], [4.97, 7.57, 8.38], [-4.73, 5.48, 9.59], [6.81, 6.62, 9.59], [-1.94, 3.56, 10.85], [-4.11, 2.49, 10.85], [-1.32, 6.05, 11.99], [-3.02, 3.02, 12.04], [-2.32, 1.49, 12.03], [-3.72, 4.56, 12.03], [-4.11, 2.49, 13.22], [-1.94, 3.56, 13.22], [6.85, 6.58, 14.41], [-4.77, 5.51, 14.41], [-0.66, 3.02, 15.6], [-3.69, 6.05, 15.6], [-2.98, 4.51, 15.6], [5.05, 7.59, 15.6], [-4.77, 5.51, 16.79], [6.85, 6.58, 16.79], [-1.94, 3.56, 17.98], [-4.11, 2.49, 17.98], [-1.32, 6.05, 19.16], [-3.02, 3.02, 19.16], [-2.32, 1.48, 19.16], [-3.73, 4.57, 19.16], [-4.11, 2.49, 20.35], [-1.94, 3.56, 20.35], [6.85, 6.58, 21.54], [-4.77, 5.51, 21.54], [-0.65, 3.0, 22.73], [-3.69, 6.05, 22.72], [-2.97, 4.52, 22.73], [5.05, 7.59, 22.74], [-4.76, 5.52, 23.91], [6.86, 6.56, 23.91], [-1.99, 3.57, 25.03], [-4.12, 2.47, 25.17], [3.38, 6.04, 26.31], [-2.97, 3.01, 26.3], [-2.26, 1.48, 26.27], [-3.72, 4.53, 26.36], [-3.98, 2.44, 27.55], [-1.81, 3.57, 27.4], [3.86, 7.56, 40.42], [-3.35, 4.54, 40.05], [-2.23, 3.01, 37.54], [2.75, 9.07, 37.92], [3.86, 7.55, 34.99], [-3.35, 4.53, 34.99], [-2.24, 3.05, 32.46], [2.73, 9.06, 32.48], [4.02, 7.69, 29.98], [-3.46, 4.99, 29.99], [-0.2, 4.54, 40.42], [0.71, 7.56, 40.05], [1.83, 6.04, 37.54], [-1.32, 6.05, 37.92], [-0.2, 4.53, 34.99], [0.71, 7.55, 34.99], [1.79, 6.0, 32.54], [-1.33, 6.05, 32.13], [-0.42, 4.26, 29.69], [0.82, 7.12, 29.99], [-6.5, 4.54, 40.42], [-5.59, 7.56, 40.05], [-4.46, 6.04, 37.54], [-7.61, 6.05, 37.92], [-6.5, 4.53, 34.99], [-5.59, 7.55, 34.99], [-4.45, 6.06, 32.54], [-7.64, 6.05, 32.37], [-6.67, 4.41, 29.98], [-5.45, 7.2, 30.02], [-2.44, 7.56, 40.42], [-1.53, 10.59, 40.05], [-0.4, 9.06, 37.54], [-3.55, 9.07, 37.92], [-2.44, 7.55, 34.99], [-1.53, 10.58, 34.99], [-0.41, 9.04, 32.47], [-3.54, 9.06, 32.34], [-2.22, 7.84, 29.68], [-1.61, 10.94, 30.09], [-8.74, 7.56, 40.42], [2.95, 4.54, 40.05], [-6.7, 9.06, 37.54], [0.92, 3.02, 37.92], [-8.74, 7.55, 34.99], [2.94, 4.53, 34.99], [-6.71, 9.07, 32.47], [0.88, 3.0, 32.34], [2.2, 1.63, 29.88], [2.81, 4.9, 30.01], [-4.68, 10.58, 40.42], [-1.11, 1.51, 40.05], [-2.64, 12.09, 37.54], [4.98, 6.05, 37.92], [-4.68, 10.58, 34.99], [-1.12, 1.5, 34.99], [-2.65, 12.08, 32.59], [4.98, 6.04, 32.37], [-4.85, 10.47, 29.88], [-1.03, 1.16, 30.09]], "largest_force_eV_per_A": 0.209}, "run_times": ["structure search with the learned potential PET-MAD and D3 (252 atoms): 750 s on 16 vCPUs (AMD EPYC).", "r²SCAN+rVV10 potentials and edges of a bulk crystal in our DFT code (8 atoms): 7 s on 16 vCPUs (Intel Xeon).", "HSE06 band edges of a bulk crystal in our DFT code (8 atoms): 8 s on 16 vCPUs (AMD EPYC).", "r²SCAN+rVV10 relaxation of a slab in our DFT code, 3 runs (60 to 252 atoms): 140 to 2,552 s each on 16 vCPUs (AMD EPYC, Intel Xeon).", "r²SCAN+rVV10 single point of a slab in our DFT code (252 atoms): 650 s on 60 vCPUs (Intel Xeon).", "r²SCAN+rVV10 single point of a slab in our DFT code, 2 runs (60 to 192 atoms): 130 to 2,249 s each on 16 vCPUs (Intel Xeon)."]}